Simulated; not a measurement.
{"formula": "Rb3AsO3S", "space_group": "P2_1/m", "property": "band gap", "method": {"name": "HSE06, without phonons or spin–orbit coupling, but for the values that name the coupling", "program": "dft", "known_error": "In our tests on crystals other than halides to which it gave 4 to 6 eV, HSE06 missed 14 measured band gaps by 0.4 eV on average, nearly always too narrow, and 28 edges of absorption by as much, either way."}, "notes": ["Coordinates of k are in the reciprocal axes of the conventional cell."], "structure": {"cell": {"a": 6.667, "b": 6.127, "c": 9.131, "beta": 100.6}, "sites": [["Rb", "2e", 0.1778, 0.25, 0.0309], ["Rb", "2e", 0.241, 0.25, 0.5085], ["Rb", "2e", 0.7141, 0.25, 0.235], ["As", "2e", 0.8101, 0.25, 0.7097], ["O", "2e", 0.6961, 0.25, 0.5287], ["O", "4f", 0.0424, 0.5252, 0.2502], ["S", "2e", 0.5787, 0.25, 0.8528]], "relaxed_in": "r²SCAN", "starting_structure": "a guess, made by putting other elements into another crystal's structure, and relaxing or resizing it with learned potentials"}, "values": {"band_gap_eV": 4.65, "gap_type": "direct", "valence_top_at": "Γ", "conduction_bottom_at": "Γ", "least_direct_gap_eV": 4.65, "band_gap_with_spin_orbit_eV": 4.65}, "ground_state": {"method": "r²SCAN", "program": "dft", "energy_above_hull_meV_per_atom": 0, "band_gap_eV": 3.91, "magnetic_order": "none"}, "notes_on_the_results": {"notes": ["The valence bands are as high at the zone-boundary point k = (0, 0, 0.5), to within 0.01 eV.", "Spin–orbit coupling doesn't change the gap in r²SCAN on this structure, and so is taken not to change HSE06's."]}, "run_times": {"this_property": ["HSE06 single point with band energies (16 atoms, 18 k-points, bands at 7 k-points): 24 s on 16 vCPUs (Intel Xeon).", "r²SCAN+SOC single point with band energies (16 atoms, 30 k-points, with a search for the band edges over many further k-points): 25 s on 16 vCPUs (Intel Xeon).", "Together these used 13 vCPU-minutes.", "Of these, the runs added for a study of the band edges with spin–orbit coupling (methods run: r²SCAN+SOC) used 6.7 vCPU-minutes.", "A calculation may also rest on runs that weren't added for it."]}}